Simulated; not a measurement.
{"formula": "RaHBr", "space_group": "P4/nmm", "property": "Bader charges", "method": {"name": "r²SCAN+rVV10, with Bader's analysis of the density", "program": "our DFT code", "known_error": "In our tests on over 100 crystals, our DFT code's and VASP's mean charges of an element differed by 0.01 e in the median, and by about 0.3 e at most, in perchlorates, where our DFT code's match a calculation with all the electrons."}, "notes": ["A Bader charge is not an oxidation state: in a salt it's usually smaller, and in an alloy it also counts how the atoms share the space.", "Our own script averages the atoms' charges, and gives any maximum of the density on a bond between two like atoms of a non-metal or metalloid to those atoms.", "The values leave out spin–orbit coupling.", "The remaining notes are on the crystal's structure and ground state.", "Nearly all the compounds of Ra from which the hull is built are copies of like elements' compounds, so a missing competing phase is likelier than usual.", "The gap in r²SCAN+rVV10 is typically 20 to 30% too narrow, by our tests."], "values": {"mean_charges_e": {"Ra": 1.53, "H": -0.72, "Br": -0.81}, "mean_basin_volumes_Å3": {"Ra": 30.5, "H": 12.6, "Br": 38.3}}, "structure": {"origin_choice": 2, "cell": {"a": 4.673, "c": 7.461}, "sites": [["Ra", "2c", 0.25, 0.25, 0.196], ["H", "2a", 0.75, 0.25, 0], ["Br", "2c", 0.25, 0.25, 0.6585]], "relaxed_in": "r²SCAN+rVV10", "starting_structure": "a guess, made by putting other elements into another crystal's structure, with its cell estimated from like compounds, by learned potentials and a fit to DFT's volumes"}, "ground_state": {"method": "r²SCAN+rVV10", "program": "our DFT code", "energy_above_hull_meV_per_atom": 0, "magnetic_order": "none"}, "run_times": {"this_property": ["Our DFT code, r²SCAN+rVV10 single point with Bader charges (6 atoms, 256 k-points): 11 s on 4 vCPUs (AMD EPYC)."]}}